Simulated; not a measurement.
{"material": "Fm-3m SrO(100) on F-43m ScNiSb(110)", "family": "junctions of semiconductors and insulators", "design": {"substrate": "ScNiSb", "film": "SrO", "fit": 1}, "method": "One abrupt interface between two stoichiometric slabs in vacuum, at 0 K, with the film strained to the substrate. Indices are on the axes of each space group's standard setting. Each crystal was relaxed beforehand in r²SCAN+rVV10 in VASP. The learned potential PET-MAD ranked its faces and endings, and with D3 chose the arrangement, and but for magnetic metals and some other magnets set the film's thinning and inner displacements and each slab's far face, which DFT holds as they are. r²SCAN+rVV10 in our DFT code (PAW, 480 eV, dipole correction) relaxed up to 6 Å on each side of the interface, and the same atoms of each slab alone, for up to three pairs of endings. The values are those of the pair with the highest work of separation less the cost of its two cuts, which is the potential's less what the bare slabs gain in DFT. Band edges are those of the unstrained bulk crystals in HSE06, plus any spin–orbit shift from r²SCAN in VASP, lined up by the atoms' potentials in each slab's middle, and followed to the interface along any field there.", "check_against_measurements": {"summary": "The valence offsets were compared with published measurements on 103 pairs, whatever face was measured, and the conduction offsets on 40, many of them derived from measured gaps. They were 0.91 and 0.93 eV off (root mean square). Half of the valence offsets were within 0.38 eV, but 19 missed by over 1 eV, and the worst by 3.9 eV. Sorted afterwards, those with a face that is said to be made neutral by a partly filled plane, or with a warning of a field, did no better than predicting no change, and those with a gap of over 6 eV were about 1.2 eV off. The work and the dipole are unchecked. About a fifth of the library was added after this comparison: most of its magnets, ordered alloys and semimetals, every crystal of over 24 atoms, and those with Pr, Nd or a noble gas.", "properties": {"valence offset": {"bar": "missed, with a mean error in a change of 0.92 eV, against a bar of 0.35 and 1.76 for predicting no change", "least_change_taken_as_resolved": "0.95 eV"}, "conduction offset": {"bar": "missed, with a mean error in a change of 0.70 eV, against a bar of 0.35 and 1.42 for predicting no change", "least_change_taken_as_resolved": "0.95 eV"}}}, "known_limit": "Our DFT code often warns that a k-mesh, which is shifted off Γ, lacks the crystal's symmetry. For 107 bulk crystals with that warning, the HSE06 gaps were within 0.1 eV of VASP's. Its effect on the slabs is untested.", "warnings": ["Nothing tests how far the two crystals would react in time, or whether this interface could be grown. Other faces, endings or oxygen contents can give very different values."], "substrate": {"formula": "ScNiSb", "space_group": "F-43m", "lattice_lengths_A": [6.066, 6.066, 6.066], "face": "(110)", "cells_in_the_ending": 1, "outer_planes_before_relaxing": "ScNiSb, ScNiSb at 2.1 Å", "on_the_relaxed_bare_face": "each element's outermost atom lies at a depth of 0.0 Å for Sb, 0.2 Å for Sc and 0.3 Å for Ni", "hse06_gap_eV": 0.36, "r2scan_rvv10_gap_without_spin_orbit_coupling_eV": 0.35, "spin_orbit_coupling_included": true, "bare_ionisation_energy_eV": 4.02, "bare_electron_affinity_eV": 3.66}, "film": {"formula": "SrO", "space_group": "Fm-3m", "lattice_lengths_A": [5.149, 5.149, 5.149], "face": "(100)", "cells_in_the_ending": 1, "outer_planes_before_relaxing": "SrO, SrO at 2.6 Å", "on_the_relaxed_bare_face": "each element's outermost atom lies at a depth of 0.0 Å for Sr and 0.1 Å for O", "note": "The lattice lengths are the unstrained crystal's, and the bare levels the strained film's.", "hse06_gap_eV": 4.77, "r2scan_rvv10_gap_without_spin_orbit_coupling_eV": 3.75, "spin_orbit_coupling_included": true, "bare_ionisation_energy_eV": 4.73, "bare_electron_affinity_eV": -0.04}, "fit": "6 cells of SrO(100) on 3 of ScNiSb(110), with [011] along [1-1-2], in 78.1 Å² and 183 atoms; the film is strained by +2.0% and −3.8% in the plane and +0.6% along its normal", "values": {"valence_offset_eV": -3.35, "conduction_offset_eV": 1.07, "work_of_separation_J_per_m2": 0.94, "shortest_distance_across_A": 2.02, "interface_dipole_eV": -2.63, "alignment": "straddling (type I), with the lower conduction edge in ScNiSb and the higher valence edge in ScNiSb"}, "standard_errors": {}, "definitions": {"valence_offset_eV": "The film's valence edge less the substrate's.", "conduction_offset_eV": "The film's conduction edge less the substrate's.", "work_of_separation_J_per_m2": "The energy to part the interface into two relaxed slabs, with the film still strained.", "shortest_distance_across_A": "The shortest distance between an atom of the substrate and one of the film.", "interface_dipole_eV": "How far joining raises the film's levels against the substrate's, from where a common vacuum level puts them."}, "search": ["the learned potential PET-MAD, with D3's dispersion, relaxed 32 placings, and has a work of separation of 1.01 J/m² for this one", "ScNiSb ends, before relaxing and in one cell of its face, in ScNiSb, ScNiSb at 2.1 Å", "SrO ends, before relaxing and in one cell of its face, in SrO, SrO at 2.6 Å"], "other_endings": [], "bonding": "shortest distance across 2.02 Å (O–Sc, the film's atom first); contacts within 1.17 times their covalent radii and 0.7 Å of both atoms' shortest: O–Sc 2.6 per nm² at 2.02–2.03 Å, Sr–Sb 5.1 per nm² at 3.17–3.77 Å, Sr–Ni 3.8 per nm² at 3.35–3.55 Å, Sr–Sc 2.6 per nm² at 3.69–3.72 Å", "structure": {"cell_A": [[4.289, 6.066, 0.0], [-8.578, 6.066, 0.0], [0.0, 0.0, 53.76]], "symbols": "Sc Ni Sb Sc Ni Sb Sc Ni Sb Sc Ni Sb Sc Ni Sb Sc Ni Sb Sc Ni Sb Sc Ni Sb Sc Ni Sb Sc Ni Sb Sc Ni Sb Sc Ni Sb Sc Ni Sb Sc Ni Sb Sc Ni Sb Sc Ni Sb Sc Ni Sb Sc Ni Sb Sc Ni Sb Sc Ni Sb Sc Ni Sb Sc Ni Sb Sc Ni Sb Sc Ni Sb Sc Ni Sb Sc Ni Sb Sc Ni Sb Sc Ni Sb Sc Ni Sb Sc Ni Sb Sc Ni Sb Sc Ni Sb Sc Ni Sb Sr O Sr O Sr O Sr O Sr O Sr O Sr O Sr O Sr O Sr O Sr O Sr O Sr O Sr O Sr O Sr O Sr O Sr O Sr O Sr O Sr O Sr O Sr O Sr O Sr O Sr O Sr O Sr O Sr O Sr O Sr O Sr O Sr O Sr O Sr O Sr O Sr O Sr O Sr O Sr O Sr O Sr O", "substrate_atoms": 99, "positions_from_the_learned_potential_A": [[-4.29, 6.03, 7.0], [-2.14, 10.52, 7.1], [-4.29, 9.08, 6.8], [-2.14, 9.09, 9.05], [-4.29, 7.57, 9.1], [-6.43, 6.08, 9.08], [-4.29, 6.07, 11.22], [-2.15, 10.61, 11.22], [-4.29, 9.1, 11.22], [-2.14, 9.1, 13.34], [-4.29, 7.58, 13.34], [-2.14, 6.07, 13.34], [-4.29, 12.13, 15.49], [-6.43, 4.55, 15.49], [-4.29, 9.1, 15.49], [-2.14, 9.1, 17.63], [-4.29, 7.58, 17.63], [-2.14, 6.07, 17.63], [-4.29, 6.07, 19.78], [-2.14, 10.62, 19.78], [-4.29, 9.1, 19.78], [-2.14, 9.1, 21.92], [-4.29, 7.58, 21.92], [-2.14, 6.07, 21.92], [-4.25, 6.05, 24.07], [-2.14, 10.61, 24.03], [-4.3, 9.09, 24.05], [-2.17, 9.09, 26.14], [-4.28, 7.56, 26.16], [-2.15, 6.1, 26.32], [-4.44, 5.91, 28.77], [-2.19, 10.55, 28.15], [-4.28, 9.04, 28.34], [-4.29, 12.1, 7.0], [2.14, 4.45, 7.1], [0.0, 3.01, 6.8], [-6.43, 9.09, 9.05], [-0.0, 1.51, 9.1], [2.14, 6.08, 9.08], [-8.58, 6.07, 11.22], [2.14, 4.55, 11.22], [-0.0, 3.03, 11.22], [-6.43, 9.1, 13.34], [-0.0, 1.52, 13.34], [-6.43, 6.07, 13.34], [-0.0, 6.07, 15.49], [2.14, 4.55, 15.49], [0.0, 3.03, 15.49], [2.14, 3.03, 17.63], [0.0, 1.52, 17.63], [-6.43, 6.07, 17.63], [0.0, 0.0, 19.78], [2.14, 4.55, 19.78], [-0.0, 3.03, 19.78], [-6.43, 9.1, 21.92], [0.0, 1.52, 21.92], [-6.43, 6.07, 21.92], [-4.29, 12.12, 24.06], [2.14, 4.55, 24.05], [0.0, 3.03, 24.03], [2.14, 3.03, 26.21], [0.0, 1.49, 26.12], [-6.38, 6.08, 26.18], [-4.28, 12.06, 28.12], [2.16, 4.47, 28.22], [-0.03, 2.97, 28.35], [0.0, 6.03, 7.0], [-2.14, 4.45, 7.1], [0.0, 9.08, 6.8], [-2.14, 3.03, 9.05], [-0.0, 7.57, 9.1], [-2.15, 6.08, 9.08], [0.0, 6.07, 11.22], [-2.15, 4.55, 11.22], [-4.29, 3.03, 11.22], [-2.14, 3.03, 13.34], [0.0, 7.58, 13.34], [2.14, 6.07, 13.34], [-4.29, 6.07, 15.49], [-2.14, 4.55, 15.49], [0.0, 9.1, 15.49], [-2.14, 3.03, 17.63], [-0.0, 7.58, 17.63], [2.14, 6.07, 17.63], [0.0, 6.07, 19.78], [-2.14, 4.55, 19.78], [-0.0, 9.1, 19.78], [-2.14, 3.03, 21.92], [-0.0, 7.58, 21.92], [2.14, 6.07, 21.92], [-0.03, 6.05, 24.07], [-2.14, 4.56, 24.07], [0.0, 9.09, 24.04], [-2.11, 3.05, 26.18], [-0.01, 7.56, 26.13], [2.09, 6.08, 26.2], [0.13, 6.16, 28.72], [-2.12, 4.51, 28.26], [-4.29, 3.04, 28.18], [-2.15, 6.09, 46.96], [0.36, 6.59, 46.88], [0.36, 6.6, 44.4], [-2.15, 6.09, 44.4], [-2.14, 6.09, 41.81], [0.36, 6.6, 41.81], [0.36, 6.6, 39.22], [-2.14, 6.09, 39.22], [-2.14, 6.09, 36.63], [0.36, 6.6, 36.63], [0.35, 6.6, 34.12], [-2.15, 6.09, 34.0], [-2.15, 6.1, 31.42], [0.27, 6.43, 30.7], [0.71, 4.07, 46.96], [3.22, 4.57, 46.88], [3.22, 4.58, 44.4], [0.71, 4.07, 44.4], [0.71, 4.07, 41.81], [3.22, 4.58, 41.81], [3.22, 4.58, 39.22], [0.71, 4.07, 39.22], [0.71, 4.07, 36.63], [3.22, 4.58, 36.63], [3.22, 4.6, 34.03], [0.72, 4.12, 34.01], [0.71, 3.95, 31.4], [3.21, 4.67, 31.6], [-5.0, 8.11, 46.96], [-2.5, 8.61, 46.88], [-2.5, 8.62, 44.4], [-5.01, 8.11, 44.4], [-5.0, 8.11, 41.81], [-2.5, 8.62, 41.81], [-2.5, 8.62, 39.22], [-5.0, 8.11, 39.22], [-5.0, 8.11, 36.63], [-2.5, 8.62, 36.63], [-2.5, 8.63, 34.06], [-5.01, 8.06, 34.03], [-5.02, 8.23, 31.43], [-2.44, 8.59, 31.69], [-4.29, 3.06, 46.96], [-1.79, 3.56, 46.88], [-1.79, 3.56, 44.4], [-4.29, 3.06, 44.4], [-4.29, 3.06, 41.81], [-1.79, 3.56, 41.81], [-1.79, 3.56, 39.22], [-4.29, 3.06, 39.22], [-4.29, 3.06, 36.63], [-1.79, 3.56, 36.63], [-1.79, 3.55, 34.04], [-4.29, 3.06, 34.01], [-4.3, 3.06, 31.33], [-1.86, 3.57, 31.66], [-1.43, 1.04, 46.96], [1.07, 1.54, 46.88], [1.07, 1.54, 44.4], [-1.43, 1.04, 44.4], [-1.43, 1.04, 41.81], [1.07, 1.54, 41.81], [1.07, 1.54, 39.22], [-1.43, 1.04, 39.22], [-1.43, 1.04, 36.63], [1.07, 1.54, 36.63], [1.06, 1.53, 34.04], [2.79, 7.09, 34.01], [-1.38, 1.1, 31.33], [-7.5, 7.52, 31.63], [-7.15, 5.08, 46.96], [-4.65, 5.58, 46.88], [-4.65, 5.59, 44.4], [-7.15, 5.08, 44.4], [-7.15, 5.08, 41.81], [-4.65, 5.59, 41.81], [-4.65, 5.59, 39.22], [-7.15, 5.08, 39.22], [-7.15, 5.08, 36.63], [-4.65, 5.59, 36.63], [-4.65, 5.59, 34.12], [-7.09, 5.09, 34.03], [-2.9, 11.08, 31.36], [-4.57, 5.74, 30.78]], "relaxed_positions_A": [[-4.29, 6.03, 7.0], [-2.14, 10.52, 7.1], [-4.29, 9.08, 6.8], [-2.14, 9.09, 9.05], [-4.29, 7.57, 9.1], [-6.43, 6.08, 9.08], [-4.29, 6.07, 11.22], [-2.15, 10.61, 11.22], [-4.29, 9.1, 11.22], [-2.14, 9.1, 13.34], [-4.29, 7.58, 13.34], [-2.14, 6.07, 13.34], [-4.29, 12.13, 15.49], [-6.43, 4.55, 15.49], [-4.29, 9.1, 15.49], [-2.14, 9.1, 17.63], [-4.29, 7.58, 17.63], [-2.14, 6.07, 17.63], [-4.29, 6.07, 19.78], [-2.14, 10.62, 19.78], [-4.29, 9.1, 19.78], [-2.14, 9.1, 21.92], [-4.29, 7.58, 21.92], [-2.14, 6.07, 21.92], [-4.26, 6.05, 24.08], [-2.14, 10.62, 24.04], [-4.3, 9.09, 24.05], [-2.17, 9.07, 26.14], [-4.28, 7.55, 26.16], [-2.15, 6.09, 26.32], [-4.41, 5.93, 28.75], [-2.18, 10.55, 28.15], [-4.28, 9.04, 28.34], [-4.29, 12.1, 7.0], [2.14, 4.45, 7.1], [0.0, 3.01, 6.8], [-6.43, 9.09, 9.05], [-0.0, 1.51, 9.1], [2.14, 6.08, 9.08], [-8.58, 6.07, 11.22], [2.14, 4.55, 11.22], [-0.0, 3.03, 11.22], [-6.43, 9.1, 13.34], [0.0, 1.52, 13.34], [-6.43, 6.07, 13.34], [0.0, 6.07, 15.49], [2.14, 4.55, 15.49], [0.0, 3.03, 15.49], [2.14, 3.03, 17.63], [0.0, 1.52, 17.63], [-6.43, 6.07, 17.63], [0.0, 0.0, 19.78], [2.14, 4.55, 19.78], [0.0, 3.03, 19.78], [-6.43, 9.1, 21.92], [0.0, 1.52, 21.92], [-6.43, 6.07, 21.92], [-4.29, 12.11, 24.07], [2.14, 4.55, 24.06], [0.0, 3.03, 24.04], [2.14, 3.03, 26.21], [0.0, 1.46, 26.15], [-6.36, 6.09, 26.2], [-4.29, 12.04, 28.1], [2.15, 4.47, 28.21], [-0.05, 2.96, 28.35], [0.0, 6.03, 7.0], [-2.14, 4.45, 7.1], [0.0, 9.08, 6.8], [-2.14, 3.03, 9.05], [-0.0, 7.57, 9.1], [-2.15, 6.08, 9.08], [0.0, 6.07, 11.22], [-2.15, 4.55, 11.22], [-4.29, 3.03, 11.22], [-2.14, 3.03, 13.34], [0.0, 7.58, 13.34], [2.14, 6.07, 13.34], [-4.29, 6.07, 15.49], [-2.14, 4.55, 15.49], [0.0, 9.1, 15.49], [-2.14, 3.03, 17.63], [0.0, 7.58, 17.63], [2.14, 6.07, 17.63], [0.0, 6.07, 19.78], [-2.14, 4.55, 19.78], [0.0, 9.1, 19.78], [-2.14, 3.03, 21.92], [0.0, 7.58, 21.92], [2.14, 6.07, 21.92], [-0.03, 6.05, 24.07], [-2.14, 4.56, 24.07], [0.0, 9.09, 24.05], [-2.12, 3.04, 26.18], [-0.01, 7.54, 26.15], [2.07, 6.08, 26.21], [0.08, 6.15, 28.69], [-2.14, 4.53, 28.29], [-4.29, 3.06, 28.17], [-2.15, 6.09, 46.97], [0.35, 6.59, 46.9], [0.36, 6.6, 44.41], [-2.15, 6.09, 44.41], [-2.15, 6.09, 41.82], [0.35, 6.6, 41.82], [0.35, 6.6, 39.24], [-2.15, 6.09, 39.24], [-2.15, 6.09, 36.65], [0.35, 6.6, 36.65], [0.35, 6.6, 34.13], [-2.14, 6.09, 34.03], [-2.15, 6.1, 31.41], [0.27, 6.42, 30.68], [0.71, 4.07, 46.97], [3.21, 4.57, 46.9], [3.22, 4.58, 44.41], [0.71, 4.07, 44.41], [0.71, 4.07, 41.82], [3.21, 4.58, 41.82], [3.21, 4.58, 39.24], [0.71, 4.07, 39.24], [0.71, 4.07, 36.65], [3.21, 4.58, 36.65], [3.22, 4.59, 34.05], [0.72, 4.13, 34.04], [0.72, 3.96, 31.42], [3.21, 4.66, 31.63], [-5.01, 8.11, 46.97], [-2.5, 8.61, 46.9], [-2.5, 8.62, 44.41], [-5.01, 8.11, 44.41], [-5.01, 8.12, 41.82], [-2.5, 8.62, 41.82], [-2.5, 8.62, 39.24], [-5.01, 8.12, 39.24], [-5.01, 8.12, 36.65], [-2.5, 8.62, 36.65], [-2.51, 8.63, 34.07], [-5.01, 8.07, 34.06], [-5.03, 8.22, 31.44], [-2.44, 8.6, 31.71], [-4.29, 3.06, 46.97], [-1.79, 3.56, 46.9], [-1.79, 3.57, 44.41], [-4.29, 3.06, 44.41], [-4.29, 3.06, 41.82], [-1.79, 3.57, 41.82], [-1.79, 3.57, 39.24], [-4.29, 3.06, 39.24], [-4.29, 3.06, 36.65], [-1.79, 3.57, 36.65], [-1.79, 3.55, 34.06], [-4.29, 3.06, 34.03], [-4.3, 3.06, 31.34], [-1.86, 3.58, 31.69], [-1.43, 1.04, 46.97], [1.07, 1.54, 46.9], [1.07, 1.54, 44.41], [-1.43, 1.04, 44.41], [-1.43, 1.04, 41.82], [1.07, 1.54, 41.82], [1.07, 1.54, 39.24], [-1.43, 1.04, 39.24], [-1.43, 1.04, 36.65], [1.07, 1.54, 36.65], [1.06, 1.53, 34.06], [2.79, 7.09, 34.05], [-1.38, 1.11, 31.35], [-7.5, 7.53, 31.68], [-7.15, 5.08, 46.97], [-4.65, 5.58, 46.9], [-4.65, 5.59, 44.41], [-7.15, 5.08, 44.41], [-7.15, 5.08, 41.82], [-4.65, 5.59, 41.82], [-4.65, 5.59, 39.24], [-7.15, 5.08, 39.24], [-7.15, 5.08, 36.65], [-4.65, 5.59, 36.65], [-4.64, 5.59, 34.12], [-7.09, 5.09, 34.05], [-2.9, 11.09, 31.38], [-4.58, 5.72, 30.76]], "largest_force_eV_per_A": 0.047}, "run_times": ["structure search with the learned potential PET-MAD and D3 (183 atoms): 188 s on 16 vCPUs (Intel Xeon).", "r²SCAN+rVV10 potentials and edges of a bulk crystal in our DFT code, 2 runs (2 to 3 atoms): 5 to 6 s each on 16 vCPUs (AMD EPYC, Intel Xeon).", "HSE06 band edges of a bulk crystal in our DFT code, 2 runs (2 to 3 atoms): 6 to 17 s each on 16 vCPUs (AMD EPYC, Intel Xeon).", "r²SCAN+rVV10 relaxation of a slab in our DFT code, 3 runs (84 to 183 atoms): 50 to 1,172 s each on 16 vCPUs (AMD EPYC).", "r²SCAN+rVV10 single point of a slab in our DFT code, 3 runs (84 to 183 atoms): 34 to 383 s each on 16 vCPUs (AMD EPYC)."]}